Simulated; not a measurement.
{"series": "In clusters on bare NiAl(110)", "what_changes": "the number of atoms", "about": "These values are gathered from the members' own records, and the series may have further members that aren't given here. A pair of members is compared in the methods that have both. The methods disagree on it if two put it in opposite orders, each by more than any stated margin, and it's otherwise too close to tell if one is within that margin. Signs are counted likewise. A percentage is null where the mean size is within the margin. Agreement between methods doesn't show that they're right.", "quantities": [{"quantity": "binding of the last atom, against a lone adatom, in eV", "methods_and_checks": ["Slab DFT in our DFT code, on the lowest flat and heaped clusters that a search with learned potentials and DFT found. Each semilocal method relaxed those, and any hybrid's or VASP's values are single points. A positive binding is a gain. One that breaks or much stretches a bond of the slab counts as reacted, and is used only where no other was found, or where most clusters react. A cluster is heaped if an atom sits on top of others, or stands over 1.2 Å above one and clearly further from the slab, so an upright one counts. Any other is called flat, and can be tilted, puckered or even three-dimensional. Either may be a saddle. This method missed our own marks against measurements. In r²SCAN+rVV10, dimers' binding on metals had a median error of 47% (0.09 eV; always guessing the measured median gives 34%), too strong in 6 of 14, with the right sign in 10 of 11 changes over 0.1 eV. Lone atoms' binding, nearly all on metals, had a median error of 26% (0.53 eV; always guessing the measured median gives 15%), too strong in 21 of 26, with the right sign in 48 of 62 changes over 0.1 eV. Whether the flat cluster of six is the lower gave the observed wetting in 50 of 59 pairs, and wrongly said 'wets' in 9 and 'does not wet' in 0, while guessing that metals alone are wetted gets 50. No nitride, silica or passivated face was among these. The search can miss a form's lowest cluster, and the slab, its mesh or a sheet's cell can be too small. A search of twice the effort from another seed, on 25 random pairs whose surface mostly stays intact, ended over 0.1 eV lower for 8 of 129 structures and as much higher for 1 (by at most 1.2 eV, or 11% of that one's binding against free atoms). It found 6 forms that the first hadn't, and missed 3. With a denser mesh (and a metal one layer thicker) or a wider sheet, the binding per atom of 12 clusters of four against free atoms moved by at most 0.09 eV (2%). Heaped less flat moved by at most 0.11 eV (10% of its mean size), but for one case whose new search missed the lowest heap, by 2.0 eV."], "members": [{"member": "2 atoms", "r²SCAN+rVV10": 0.12, "RPBE": 0.02}, {"member": "3 atoms", "r²SCAN+rVV10": 0.24, "RPBE": 0.06}, {"member": "4 atoms", "r²SCAN+rVV10": 0.27, "RPBE": 0.09}], "agreement": {"margin": 0.05, "RPBE against r²SCAN+rVV10": {"on_each_member's_sign": {"agree": 2, "disagree": 0, "too_close_to_tell": 1}, "on_each_pair's_order": {"agree": 1, "disagree": 0, "too_close_to_tell": 2}, "mean_difference": -0.153, "mean_absolute_difference_as_percent_of_the_mean_size": 73.0, "mean_absolute_difference_in_changes_between_members_as_percent_of_their_mean_size": 53.3}}}, {"quantity": "heaped less flat, for the whole cluster (positive if flat is lower), in eV", "methods_and_checks": ["Slab DFT in our DFT code, on the lowest flat and heaped clusters that a search with learned potentials and DFT found. Each semilocal method relaxed those, and any hybrid's or VASP's values are single points. A positive binding is a gain. One that breaks or much stretches a bond of the slab counts as reacted, and is used only where no other was found, or where most clusters react. A cluster is heaped if an atom sits on top of others, or stands over 1.2 Å above one and clearly further from the slab, so an upright one counts. Any other is called flat, and can be tilted, puckered or even three-dimensional. Either may be a saddle. This method missed our own marks against measurements. In r²SCAN+rVV10, dimers' binding on metals had a median error of 47% (0.09 eV; always guessing the measured median gives 34%), too strong in 6 of 14, with the right sign in 10 of 11 changes over 0.1 eV. Lone atoms' binding, nearly all on metals, had a median error of 26% (0.53 eV; always guessing the measured median gives 15%), too strong in 21 of 26, with the right sign in 48 of 62 changes over 0.1 eV. Whether the flat cluster of six is the lower gave the observed wetting in 50 of 59 pairs, and wrongly said 'wets' in 9 and 'does not wet' in 0, while guessing that metals alone are wetted gets 50. No nitride, silica or passivated face was among these. The search can miss a form's lowest cluster, and the slab, its mesh or a sheet's cell can be too small. A search of twice the effort from another seed, on 25 random pairs whose surface mostly stays intact, ended over 0.1 eV lower for 8 of 129 structures and as much higher for 1 (by at most 1.2 eV, or 11% of that one's binding against free atoms). It found 6 forms that the first hadn't, and missed 3. With a denser mesh (and a metal one layer thicker) or a wider sheet, the binding per atom of 12 clusters of four against free atoms moved by at most 0.09 eV (2%). Heaped less flat moved by at most 0.11 eV (10% of its mean size), but for one case whose new search missed the lowest heap, by 2.0 eV."], "members": [{"member": "3 atoms", "r²SCAN+rVV10": 0.82, "RPBE": 0.54}, {"member": "4 atoms", "r²SCAN+rVV10": 0.67, "RPBE": 0.35}], "agreement": {"margin": 0.05, "RPBE against r²SCAN+rVV10": {"on_each_member's_sign": {"agree": 2, "disagree": 0}, "on_each_pair's_order": {"agree": 1, "disagree": 0}, "mean_difference": -0.3, "mean_absolute_difference_as_percent_of_the_mean_size": 40.3, "mean_absolute_difference_in_changes_between_members_as_percent_of_their_mean_size": 26.7}}}]}